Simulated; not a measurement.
{"material": "Fm-3m CaF₂(111) on Fm-3m LiF(100)", "family": "junctions of semiconductors and insulators", "design": {"substrate": "LiF", "film": "CaF2", "fit": 1}, "method": "One abrupt interface between two stoichiometric slabs in vacuum, at 0 K, with the film strained to the substrate. Indices are on the axes of each space group's standard setting. Each crystal was relaxed beforehand in r²SCAN+rVV10 in VASP. The learned potential PET-MAD ranked its faces and endings, and with D3 chose the arrangement, and but for magnetic metals and some other magnets set the film's thinning and inner displacements and each slab's far face, which DFT holds as they are. r²SCAN+rVV10 in our DFT code (PAW, 480 eV, dipole correction) relaxed up to 6 Å on each side of the interface, and the same atoms of each slab alone, for up to three pairs of endings. The values are those of the pair with the highest work of separation less the cost of its two cuts, which is the potential's less what the bare slabs gain in DFT. Band edges are those of the unstrained bulk crystals in HSE06, plus any spin–orbit shift from r²SCAN in VASP, lined up by the atoms' potentials in each slab's middle, and followed to the interface along any field there.", "check_against_measurements": {"summary": "The valence offsets were compared with published measurements on 103 pairs, whatever face was measured, and the conduction offsets on 40, many of them derived from measured gaps. They were 0.91 and 0.93 eV off (root mean square). Half of the valence offsets were within 0.38 eV, but 19 missed by over 1 eV, and the worst by 3.9 eV. Sorted afterwards, those with a face that is said to be made neutral by a partly filled plane, or with a warning of a field, did no better than predicting no change, and those with a gap of over 6 eV were about 1.2 eV off. The work and the dipole are unchecked. About a fifth of the library was added after this comparison: most of its magnets, ordered alloys and semimetals, every crystal of over 24 atoms, and those with Pr, Nd or a noble gas.", "properties": {"valence offset": {"bar": "missed, with a mean error in a change of 0.92 eV, against a bar of 0.35 and 1.76 for predicting no change", "least_change_taken_as_resolved": "0.95 eV"}, "conduction offset": {"bar": "missed, with a mean error in a change of 0.70 eV, against a bar of 0.35 and 1.42 for predicting no change", "least_change_taken_as_resolved": "0.95 eV"}}}, "known_limit": "Our DFT code often warns that a k-mesh, which is shifted off Γ, lacks the crystal's symmetry. For 107 bulk crystals with that warning, the HSE06 gaps were within 0.1 eV of VASP's. Its effect on the slabs is untested.", "warnings": ["Nothing tests how far the two crystals would react in time, or whether this interface could be grown. Other faces, endings or oxygen contents can give very different values."], "substrate": {"formula": "LiF", "space_group": "Fm-3m", "lattice_lengths_A": [3.966, 3.966, 3.966], "face": "(100)", "cells_in_the_ending": 1, "outer_planes_before_relaxing": "LiF, LiF at 2.0 Å", "on_the_relaxed_bare_face": "each element's outermost atom lies at a depth of 0.0 Å for F and 0.1 Å for Li", "hse06_gap_eV": 11.85, "r2scan_rvv10_gap_without_spin_orbit_coupling_eV": 10.43, "spin_orbit_coupling_included": false, "bare_ionisation_energy_eV": 9.3, "bare_electron_affinity_eV": -2.55}, "film": {"formula": "CaF2", "space_group": "Fm-3m", "lattice_lengths_A": [5.427, 5.427, 5.427], "face": "(111)", "cells_in_the_ending": 1, "outer_planes_before_relaxing": "F, Ca at 0.8 Å, F at 1.6 Å", "on_the_relaxed_bare_face": "each element's outermost atom lies at a depth of 0.0 Å for F and 0.8 Å for Ca", "note": "The lattice lengths are the unstrained crystal's, and the bare levels the strained film's.", "hse06_gap_eV": 9.49, "r2scan_rvv10_gap_without_spin_orbit_coupling_eV": 7.94, "spin_orbit_coupling_included": false, "bare_ionisation_energy_eV": 9.62, "bare_electron_affinity_eV": 0.12}, "fit": "3 cells of CaF₂(111) on 5 of LiF(100), with [10-1] along [001], in 39.3 Å² and 144 atoms; the film is strained by +3.4% and −0.5% in the plane and −1.2% along its normal", "values": {"valence_offset_eV": -0.15, "conduction_offset_eV": -2.5, "work_of_separation_J_per_m2": 0.35, "shortest_distance_across_A": 1.95, "interface_dipole_eV": 0.17, "alignment": "between types I and II, as the two valence edges are nearly level"}, "standard_errors": {}, "definitions": {"valence_offset_eV": "The film's valence edge less the substrate's.", "conduction_offset_eV": "The film's conduction edge less the substrate's.", "work_of_separation_J_per_m2": "The energy to part the interface into two relaxed slabs, with the film still strained.", "shortest_distance_across_A": "The shortest distance between an atom of the substrate and one of the film.", "interface_dipole_eV": "How far joining raises the film's levels against the substrate's, from where a common vacuum level puts them."}, "search": ["the learned potential PET-MAD, with D3's dispersion, relaxed 32 placings, and has a work of separation of 0.46 J/m² for this one", "LiF ends, before relaxing and in one cell of its face, in LiF, LiF at 2.0 Å", "CaF₂ ends, before relaxing and in one cell of its face, in F, Ca at 0.8 Å, F at 1.6 Å"], "other_endings": [], "bonding": "shortest distance across 1.95 Å (F–Li, the film's atom first); contacts within 1.17 times their covalent radii and 0.7 Å of both atoms' shortest: F–Li 5.1 per nm² at 1.95–2.02 Å, Ca–F 2.5 per nm² at 2.63 Å, Ca–Li 2.5 per nm² at 3.29 Å", "structure": {"cell_A": [[2.805, 2.805, 0.0], [-8.414, 5.609, 0.0], [0.0, 0.0, 50.4]], "symbols": "Li F Li F Li F Li F Li F Li F Li F Li F Li F Li F Li F Li F Li F Li F Li F Li F Li F Li F Li F Li F Li F Li F Li F Li F Li F Li F Li F Li F Li F Li F Li F Li F Li F Li F Li F Li F Li F Li F Li F Li F Li F Li F Li F Li F Li F F Ca F F Ca F F Ca F F Ca F F Ca F F Ca F F Ca F F Ca F F Ca F F Ca F F Ca F F Ca F F Ca F F Ca F F Ca F F Ca F F Ca F F Ca F", "substrate_atoms": 90, "positions_from_the_learned_potential_A": [[-5.61, 5.61, 7.7], [-4.2, 7.01, 7.62], [-4.2, 7.01, 9.64], [-5.61, 5.61, 9.65], [-5.61, 5.61, 11.64], [-4.21, 7.01, 11.64], [-4.21, 7.01, 13.62], [-5.61, 5.61, 13.62], [-5.61, 5.61, 15.6], [-4.21, 7.01, 15.6], [-4.21, 7.01, 17.59], [-5.61, 5.61, 17.59], [-5.59, 5.59, 19.61], [-4.18, 6.99, 19.59], [-4.18, 6.98, 21.67], [-5.59, 5.59, 21.62], [-5.77, 5.76, 23.79], [-4.3, 7.1, 23.67], [-2.8, 2.8, 7.7], [-1.4, 4.21, 7.62], [-1.4, 4.21, 9.64], [-2.8, 2.8, 9.65], [-2.8, 2.8, 11.64], [-1.4, 4.21, 11.64], [-1.4, 4.21, 13.62], [-2.8, 2.8, 13.62], [-2.8, 2.8, 15.6], [-1.4, 4.21, 15.6], [-1.4, 4.21, 17.59], [-2.8, 2.8, 17.59], [-2.83, 2.83, 19.58], [-1.43, 4.23, 19.59], [-1.43, 4.23, 21.57], [-2.84, 2.84, 21.68], [-2.68, 2.68, 23.64], [-1.24, 4.05, 23.93], [-2.8, 5.61, 7.7], [-4.2, 4.21, 7.62], [-4.2, 4.21, 9.64], [-2.8, 5.61, 9.65], [-2.8, 5.61, 11.64], [-4.21, 4.21, 11.64], [-4.21, 4.21, 13.62], [-2.8, 5.61, 13.62], [-2.8, 5.61, 15.6], [-4.21, 4.21, 15.6], [-4.21, 4.21, 17.59], [-2.8, 5.61, 17.59], [-2.81, 5.61, 19.6], [-4.2, 4.2, 19.62], [-4.23, 4.22, 21.76], [-2.78, 5.59, 21.77], [-2.82, 5.62, 23.91], [-4.24, 4.25, 23.92], [-5.61, 8.41, 7.7], [-7.01, 7.01, 7.62], [-7.01, 7.01, 9.64], [-8.41, 5.61, 9.65], [0.0, 0.0, 11.64], [1.4, 1.4, 11.64], [1.4, 1.4, 13.62], [0.0, 0.0, 13.62], [0.0, 0.0, 15.6], [-7.01, 7.01, 15.6], [1.4, 1.4, 17.59], [0.0, 0.0, 17.59], [-5.59, 8.39, 19.54], [-7.0, 7.0, 19.54], [-6.99, 6.99, 21.49], [-5.59, 8.4, 21.45], [2.77, 2.83, 23.29], [1.34, 1.47, 23.41], [0.0, 2.8, 7.7], [-1.4, 1.4, 7.62], [-1.4, 1.4, 9.64], [0.0, 2.8, 9.65], [0.0, 2.8, 11.64], [-1.4, 1.4, 11.64], [-1.4, 1.4, 13.62], [0.0, 2.8, 13.62], [0.0, 2.8, 15.6], [-1.4, 1.4, 15.6], [-1.4, 1.4, 17.59], [0.0, 2.8, 17.59], [-0.01, 2.81, 19.55], [-1.42, 1.43, 19.55], [-1.41, 1.42, 21.48], [-0.04, 2.84, 21.47], [0.04, 2.76, 23.37], [-1.35, 1.35, 23.34], [-4.76, 4.77, 42.78], [-2.58, 5.38, 42.0], [-3.21, 3.21, 41.22], [-2.55, 5.36, 39.68], [-3.18, 3.18, 38.92], [-4.74, 4.74, 38.15], [-3.15, 3.15, 36.58], [-4.72, 4.71, 35.82], [-2.54, 5.35, 35.06], [-4.71, 4.71, 33.48], [-2.54, 5.34, 32.72], [-3.17, 3.16, 31.96], [-2.5, 5.3, 30.39], [-3.13, 3.13, 29.62], [-4.7, 4.7, 28.87], [-3.13, 3.13, 27.29], [-4.67, 4.66, 26.54], [-2.56, 5.36, 25.83], [-1.02, 3.83, 42.78], [-1.64, 1.64, 42.0], [0.53, 2.27, 41.22], [-1.62, 1.62, 39.68], [0.56, 2.24, 38.92], [-1.0, 3.81, 38.15], [0.59, 2.21, 36.58], [-0.98, 3.78, 35.82], [-1.61, 1.61, 35.06], [-0.97, 3.77, 33.48], [-1.6, 1.6, 32.72], [0.57, 2.23, 31.96], [-1.58, 1.58, 30.39], [0.6, 2.2, 29.63], [-0.95, 3.76, 28.83], [0.67, 2.13, 27.3], [-0.95, 3.75, 26.49], [-1.56, 1.56, 25.9], [-0.09, 0.09, 42.78], [-6.32, 6.32, 42.0], [-4.14, 6.95, 41.22], [-6.29, 6.29, 39.68], [-4.12, 6.92, 38.92], [-0.07, 0.07, 38.15], [-4.09, 6.89, 36.58], [-0.04, 0.04, 35.82], [-6.28, 6.28, 35.06], [-0.04, 0.03, 33.48], [-6.28, 6.27, 32.72], [-4.1, 6.9, 31.96], [-6.25, 6.25, 30.39], [-4.07, 6.87, 29.64], [-0.03, 0.03, 28.88], [-4.07, 6.87, 27.34], [-5.6, 8.4, 26.58], [-6.18, 6.18, 25.73]], "relaxed_positions_A": [[-5.61, 5.61, 7.7], [-4.2, 7.01, 7.62], [-4.2, 7.01, 9.64], [-5.61, 5.61, 9.65], [-5.61, 5.61, 11.64], [-4.21, 7.01, 11.64], [-4.21, 7.01, 13.62], [-5.61, 5.61, 13.62], [-5.61, 5.61, 15.6], [-4.21, 7.01, 15.6], [-4.21, 7.01, 17.59], [-5.61, 5.61, 17.59], [-5.59, 5.59, 19.61], [-4.18, 6.99, 19.59], [-4.17, 6.98, 21.67], [-5.59, 5.59, 21.61], [-5.76, 5.75, 23.8], [-4.29, 7.09, 23.67], [-2.8, 2.8, 7.7], [-1.4, 4.21, 7.62], [-1.4, 4.21, 9.64], [-2.8, 2.8, 9.65], [-2.8, 2.8, 11.64], [-1.4, 4.21, 11.64], [-1.4, 4.21, 13.62], [-2.8, 2.8, 13.62], [-2.8, 2.8, 15.6], [-1.4, 4.21, 15.6], [-1.4, 4.21, 17.59], [-2.8, 2.8, 17.59], [-2.83, 2.83, 19.59], [-1.43, 4.23, 19.59], [-1.43, 4.23, 21.57], [-2.84, 2.84, 21.66], [-2.69, 2.69, 23.64], [-1.25, 4.06, 23.91], [-2.8, 5.61, 7.7], [-4.2, 4.21, 7.62], [-4.2, 4.21, 9.64], [-2.8, 5.61, 9.65], [-2.8, 5.61, 11.64], [-4.21, 4.21, 11.64], [-4.21, 4.21, 13.62], [-2.8, 5.61, 13.62], [-2.8, 5.61, 15.6], [-4.21, 4.21, 15.6], [-4.21, 4.21, 17.59], [-2.8, 5.61, 17.59], [-2.81, 5.62, 19.61], [-4.2, 4.2, 19.62], [-4.23, 4.23, 21.77], [-2.79, 5.59, 21.74], [-2.82, 5.62, 23.91], [-4.24, 4.24, 23.89], [-5.61, 8.41, 7.7], [-7.01, 7.01, 7.62], [-7.01, 7.01, 9.64], [-8.41, 5.61, 9.65], [0.0, 0.0, 11.64], [1.4, 1.4, 11.64], [1.4, 1.4, 13.62], [0.0, 0.0, 13.62], [0.0, 0.0, 15.6], [-7.01, 7.01, 15.6], [1.4, 1.4, 17.59], [0.0, 0.0, 17.59], [-5.59, 8.39, 19.55], [-7.0, 7.0, 19.55], [-6.99, 6.99, 21.49], [-5.59, 8.39, 21.46], [2.78, 2.83, 23.31], [1.34, 1.46, 23.42], [0.0, 2.8, 7.7], [-1.4, 1.4, 7.62], [-1.4, 1.4, 9.64], [0.0, 2.8, 9.65], [0.0, 2.8, 11.64], [-1.4, 1.4, 11.64], [-1.4, 1.4, 13.62], [0.0, 2.8, 13.62], [0.0, 2.8, 15.6], [-1.4, 1.4, 15.6], [-1.4, 1.4, 17.59], [0.0, 2.8, 17.59], [-0.01, 2.81, 19.55], [-1.42, 1.42, 19.55], [-1.41, 1.41, 21.48], [-0.03, 2.84, 21.47], [0.04, 2.76, 23.38], [-1.36, 1.36, 23.34], [-4.76, 4.76, 42.77], [-2.57, 5.38, 41.99], [-3.2, 3.2, 41.21], [-2.55, 5.35, 39.67], [-3.18, 3.17, 38.91], [-4.74, 4.74, 38.14], [-3.15, 3.14, 36.57], [-4.71, 4.71, 35.81], [-2.54, 5.34, 35.05], [-4.7, 4.7, 33.48], [-2.53, 5.33, 32.71], [-3.16, 3.16, 31.95], [-2.5, 5.3, 30.38], [-3.13, 3.13, 29.62], [-4.7, 4.69, 28.88], [-3.13, 3.13, 27.29], [-4.67, 4.67, 26.56], [-2.56, 5.37, 25.83], [-1.02, 3.83, 42.77], [-1.64, 1.64, 41.99], [0.54, 2.27, 41.21], [-1.61, 1.61, 39.67], [0.56, 2.24, 38.91], [-1.0, 3.8, 38.14], [0.59, 2.21, 36.57], [-0.97, 3.78, 35.81], [-1.6, 1.6, 35.05], [-0.96, 3.77, 33.48], [-1.6, 1.59, 32.71], [0.58, 2.22, 31.95], [-1.58, 1.58, 30.38], [0.6, 2.2, 29.63], [-0.95, 3.76, 28.83], [0.67, 2.13, 27.3], [-0.95, 3.75, 26.51], [-1.56, 1.56, 25.91], [-0.08, 0.09, 42.77], [-6.31, 6.31, 41.99], [-4.14, 6.94, 41.21], [-6.29, 6.29, 39.67], [-4.11, 6.91, 38.91], [-0.06, 0.06, 38.14], [-4.08, 6.88, 36.57], [-0.04, 0.04, 35.81], [-6.28, 6.28, 35.05], [-0.03, 0.03, 33.48], [-6.27, 6.27, 32.71], [-4.1, 6.9, 31.95], [-6.25, 6.25, 30.39], [-4.07, 6.87, 29.64], [-0.03, 0.03, 28.88], [-4.07, 6.87, 27.35], [-5.6, 8.4, 26.59], [-6.17, 6.17, 25.74]], "largest_force_eV_per_A": 0.052}, "run_times": ["structure search with the learned potential PET-MAD and D3 (144 atoms): 204 s on 16 vCPUs (AMD EPYC).", "r²SCAN+rVV10 potentials and edges of a bulk crystal in our DFT code, 2 runs (2 to 3 atoms): 4 to 9 s each on 16 vCPUs (AMD EPYC, Intel Xeon).", "HSE06 band edges of a bulk crystal in our DFT code, 2 runs (2 to 3 atoms): 4 to 5 s each on 16 vCPUs (AMD EPYC, Intel Xeon).", "r²SCAN+rVV10 relaxation of a slab in our DFT code, 3 runs (54 to 144 atoms): 34 to 110 s each on 16 vCPUs (AMD EPYC).", "r²SCAN+rVV10 single point of a slab in our DFT code, 3 runs (54 to 144 atoms): 26 to 128 s each on 16 vCPUs (AMD EPYC)."]}